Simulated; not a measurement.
{"material": "P4₁2₁2 TeO₂(110) on R-3m SrUO₄(01-12)", "family": "junctions of semiconductors and insulators", "design": {"substrate": "SrUO4", "film": "TeO2", "fit": 1}, "method": "One abrupt interface between two stoichiometric slabs in vacuum, at 0 K, with the film strained to the substrate. Indices are on the axes of each space group's standard setting. Each crystal was relaxed beforehand in r²SCAN+rVV10 in VASP. The learned potential PET-MAD ranked its faces and endings, and with D3 chose the arrangement, and but for magnetic metals and some other magnets set the film's thinning and inner displacements and each slab's far face, which DFT holds as they are. r²SCAN+rVV10 in our DFT code (PAW, 480 eV, dipole correction) relaxed up to 6 Å on each side of the interface, and the same atoms of each slab alone, for up to three pairs of endings. The values are those of the pair with the highest work of separation less the cost of its two cuts, which is the potential's less what the bare slabs gain in DFT. Band edges are those of the unstrained bulk crystals in HSE06, plus any spin–orbit shift from r²SCAN in VASP, lined up by the atoms' potentials in each slab's middle, and followed to the interface along any field there.", "check_against_measurements": {"summary": "The valence offsets were compared with published measurements on 103 pairs, whatever face was measured, and the conduction offsets on 40, many of them derived from measured gaps. They were 0.91 and 0.93 eV off (root mean square). Half of the valence offsets were within 0.38 eV, but 19 missed by over 1 eV, and the worst by 3.9 eV. Sorted afterwards, those with a face that is said to be made neutral by a partly filled plane, or with a warning of a field, did no better than predicting no change, and those with a gap of over 6 eV were about 1.2 eV off. The work and the dipole are unchecked. About a fifth of the library was added after this comparison: most of its magnets, ordered alloys and semimetals, every crystal of over 24 atoms, and those with Pr, Nd or a noble gas.", "properties": {"valence offset": {"bar": "missed, with a mean error in a change of 0.92 eV, against a bar of 0.35 and 1.76 for predicting no change", "least_change_taken_as_resolved": "0.95 eV"}, "conduction offset": {"bar": "missed, with a mean error in a change of 0.70 eV, against a bar of 0.35 and 1.42 for predicting no change", "least_change_taken_as_resolved": "0.95 eV"}}}, "warnings": ["Nothing tests how far the two crystals would react in time, or whether this interface could be grown. Other faces, endings or oxygen contents can give very different values."], "caution": "Some of these results are doubtful; see the notes after them.", "substrate": {"formula": "SrUO4", "space_group": "R-3m", "lattice_lengths_A": [3.905, 3.905, 18.553], "face": "(01-12)", "cells_in_the_ending": 1, "outer_planes_before_relaxing": "O₂, SrU at 0.9 Å, O₂ at 1.7 Å", "on_the_relaxed_bare_face": "each element's outermost atom lies at a depth of 0.0 Å for O, 0.8 Å for Sr and 1.0 Å for U", "hse06_gap_eV": 3.36, "r2scan_rvv10_gap_without_spin_orbit_coupling_eV": 2.35, "spin_orbit_coupling_included": true, "bare_ionisation_energy_eV": 6.97, "bare_electron_affinity_eV": 3.6}, "film": {"formula": "TeO2", "space_group": "P4_12_12", "lattice_lengths_A": [4.776, 4.776, 7.6], "face": "(110)", "cells_in_the_ending": 1, "outer_planes_before_relaxing": "O, Te₂ at 0.5 Å, O at 0.8 Å, O₂ at 1.7 Å (the cut goes through a plane of TeO₂, and leaves it partly filled, with O)", "on_the_relaxed_bare_face": "each element's outermost atom lies at a depth of 0.0 Å for O and 0.8 Å for Te", "note": "The lattice lengths are the unstrained crystal's, and the bare levels the strained film's.", "hse06_gap_eV": 4.13, "r2scan_rvv10_gap_without_spin_orbit_coupling_eV": 3.46, "spin_orbit_coupling_included": true, "bare_ionisation_energy_eV": 6.69, "bare_electron_affinity_eV": 2.56}, "fit": "1 cell of TeO₂(110) on 2 of SrUO₄(01-12), with [1-10] along [01-1-1], in 51.4 Å² and 144 atoms; the film is strained by +2.8% and −2.5% in the plane and −0.7% along its normal", "values": {"valence_offset_eV": 1.37, "conduction_offset_eV": 2.13, "work_of_separation_J_per_m2": 0.6, "shortest_distance_across_A": 1.95, "interface_dipole_eV": 1.09, "alignment": "staggered (type II), with the lower conduction edge in SrUO₄ and the higher valence edge in TeO₂"}, "standard_errors": {}, "definitions": {"valence_offset_eV": "The film's valence edge less the substrate's.", "conduction_offset_eV": "The film's conduction edge less the substrate's.", "work_of_separation_J_per_m2": "The energy to part the interface into two relaxed slabs, with the film still strained.", "shortest_distance_across_A": "The shortest distance between an atom of the substrate and one of the film.", "interface_dipole_eV": "How far joining raises the film's levels against the substrate's, from where a common vacuum level puts them."}, "search": ["the learned potential PET-MAD, with D3's dispersion, relaxed 32 placings of 2 pairs of endings, and has a work of separation of 0.75 J/m² for this one", "SrUO₄ ends, before relaxing and in one cell of its face, in O₂, SrU at 0.9 Å, O₂ at 1.7 Å", "TeO₂ ends, before relaxing and in one cell of its face, in O, Te₂ at 0.5 Å, O at 0.8 Å, O₂ at 1.7 Å (the cut goes through a plane of TeO₂, and leaves it partly filled, with O)", "TeO₂ is chiral, and the search may have laid it in either hand"], "other_endings": ["in the same DFT with TeO₂ ending in Te₂, O₂ at 0.4 Å, O₂ at 1.3 Å, O₂ at 2.0 Å (the cut goes through a plane of Te₄, and leaves it partly filled, with Te₂), which ranks 0.09 J/m² behind: valence offset +0.99 eV, conduction offset +1.75 eV, dipole +0.28 eV and work of separation 0.44 J/m², with a bare ionisation energy of 6.26 eV for TeO₂ and O–Sr nearest across (its joined cell's furthest atom, of O, moved 1.30 Å; less sure, for a field in a slab, a rearranged joined cell, the start of a reaction or of mixing and an unsettled relaxation)"], "bonding": "shortest distance across 1.95 Å (Te–O, the film's atom first); contacts within 1.17 times their covalent radii and 0.7 Å of both atoms' shortest: Te–O 1.9 per nm² at 1.95 Å, O–U 1.9 per nm² at 2.09 Å", "structure": {"cell_A": [[0.0, 6.583, 0.0], [-7.809, 0.0, 0.0], [0.0, 0.0, 53.76]], "symbols": "O O Sr U O O O O Sr U O O O O Sr U O O O O Sr U O O O O Sr U O O O O Sr U O O O O Sr U O O O O Sr U O O O O Sr U O O O O Sr U O O O O Sr U O O O O Sr U O O O Te Te O O O O O O O Te Te Te Te O O O O O O O O Te Te Te Te O O O O O O O O Te Te Te Te O O O O O O O O Te Te Te Te O O O O O O O O Te Te Te Te O O O O O O O Te Te O", "substrate_atoms": 72, "positions_from_the_learned_potential_A": [[-1.6, 3.19, 6.59], [-0.0, 5.77, 6.78], [-1.89, 0.68, 7.45], [-3.91, 4.0, 7.59], [-3.76, 2.13, 8.24], [-2.04, 4.87, 8.43], [-0.07, 4.34, 9.87], [-1.95, 0.45, 10.0], [-3.92, 1.91, 10.73], [-1.99, 5.21, 10.74], [-2.0, 3.36, 11.42], [-3.9, 6.09, 11.62], [-1.95, 5.55, 13.02], [-0.0, 1.67, 13.23], [-1.95, 3.11, 13.91], [-3.9, 6.4, 13.91], [-3.9, 4.55, 14.58], [-1.95, 0.66, 14.8], [-3.9, 0.13, 16.19], [-1.95, 2.83, 16.41], [-3.9, 4.27, 17.09], [-1.95, 0.98, 17.09], [-1.95, 5.7, 17.76], [-3.9, 1.82, 17.98], [-1.95, 1.28, 19.41], [-0.01, 3.98, 19.65], [-1.99, 5.46, 20.34], [-3.89, 2.19, 20.24], [-3.9, 0.45, 21.16], [-2.09, 3.0, 21.23], [-3.92, 2.84, 23.12], [-2.04, 5.2, 22.93], [-3.93, 0.21, 23.73], [-1.82, 3.33, 23.51], [-1.83, 1.48, 24.12], [-4.81, 4.81, 25.17], [-5.51, 3.19, 6.59], [-3.91, 5.77, 6.78], [-5.79, 0.68, 7.45], [-0.01, 4.0, 7.59], [-7.67, 2.13, 8.24], [-5.94, 4.87, 8.43], [-3.98, 4.34, 9.87], [-5.86, 0.45, 10.0], [-0.02, 1.91, 10.73], [-5.89, 5.21, 10.74], [-5.9, 3.36, 11.42], [0.0, 6.09, 11.62], [-5.86, 5.55, 13.02], [-3.9, 1.67, 13.23], [-5.86, 3.11, 13.91], [0.0, 6.4, 13.91], [-7.81, 4.55, 14.58], [-5.86, 0.66, 14.8], [0.0, 0.13, 16.19], [-5.86, 2.83, 16.41], [0.0, 4.27, 17.09], [-5.86, 0.98, 17.09], [-5.86, 5.7, 17.76], [0.0, 1.82, 17.98], [-5.86, 1.28, 19.41], [-3.88, 4.04, 19.54], [-5.82, 5.48, 20.27], [-0.0, 2.11, 20.25], [-0.0, 0.27, 20.97], [-5.7, 3.01, 21.18], [-7.78, 2.48, 22.44], [-5.8, 5.28, 22.72], [-7.79, 0.07, 23.47], [-5.96, 3.43, 23.4], [-5.99, 1.67, 24.27], [-7.69, 4.19, 24.3], [-7.52, 1.92, 47.17], [-0.33, 3.43, 46.42], [-2.62, 0.89, 46.31], [-2.18, 2.78, 46.09], [-1.41, 0.04, 45.18], [-4.15, 0.92, 45.26], [-5.01, 4.17, 44.48], [-0.04, 3.18, 44.53], [-7.13, 5.71, 43.74], [-6.04, 1.72, 43.46], [-6.36, 3.78, 43.32], [-0.65, 0.31, 43.15], [-4.58, 0.57, 43.19], [-2.62, 3.75, 42.98], [-3.13, 1.72, 42.78], [-2.1, 5.75, 42.65], [-1.2, 3.29, 41.8], [-4.05, 4.12, 41.79], [-5.02, 0.8, 41.11], [-0.07, 6.51, 41.17], [-7.02, 2.39, 40.25], [-5.94, 4.95, 40.24], [-6.48, 0.38, 39.97], [-0.62, 3.56, 39.78], [-4.53, 3.79, 39.78], [-2.57, 0.39, 39.62], [-3.07, 4.95, 39.39], [-2.07, 2.4, 39.39], [-1.13, 0.01, 38.45], [-4.02, 0.76, 38.46], [-5.04, 4.16, 37.77], [-0.1, 3.17, 37.76], [-7.02, 5.68, 36.89], [-5.94, 1.66, 36.89], [-6.48, 3.67, 36.62], [-0.62, 0.27, 36.43], [-4.53, 0.5, 36.43], [-2.57, 3.68, 36.26], [-3.07, 1.66, 36.04], [-2.07, 5.69, 36.04], [-1.13, 3.3, 35.1], [-4.02, 4.05, 35.1], [-5.04, 0.87, 34.41], [-0.1, 6.46, 34.41], [-7.02, 2.39, 33.54], [-5.94, 4.95, 33.54], [-6.48, 0.38, 33.27], [-0.62, 3.56, 33.07], [-4.53, 3.79, 33.07], [-2.57, 0.39, 32.91], [-3.07, 4.95, 32.68], [-2.07, 2.4, 32.68], [-1.03, 6.58, 31.88], [-3.88, 0.81, 31.59], [-5.08, 3.95, 31.08], [-0.1, 3.07, 31.14], [-7.02, 5.54, 30.3], [-6.0, 1.47, 29.98], [-6.56, 3.56, 29.89], [-0.57, 0.17, 29.75], [-4.48, 0.41, 29.56], [-2.4, 3.59, 29.47], [-3.28, 1.69, 28.89], [-2.07, 5.61, 29.63], [-0.86, 3.2, 28.56], [-3.49, 4.35, 28.01], [-5.16, 0.36, 27.48], [-0.17, 6.31, 27.82], [-6.05, 4.21, 27.32], [-6.51, 5.91, 26.66], [-4.14, 3.48, 26.42], [-2.46, 3.79, 25.52]], "relaxed_positions_A": [[-1.6, 3.19, 6.59], [-0.0, 5.77, 6.78], [-1.89, 0.68, 7.45], [-3.91, 4.0, 7.59], [-3.76, 2.13, 8.24], [-2.04, 4.87, 8.43], [-0.07, 4.34, 9.87], [-1.95, 0.45, 10.0], [-3.92, 1.91, 10.73], [-1.99, 5.21, 10.74], [-2.0, 3.36, 11.42], [-3.9, 6.09, 11.62], [-1.95, 5.55, 13.02], [0.0, 1.67, 13.23], [-1.95, 3.11, 13.91], [-3.9, 6.4, 13.91], [-3.9, 4.55, 14.58], [-1.95, 0.66, 14.8], [-3.9, 0.13, 16.19], [-1.95, 2.83, 16.41], [-3.9, 4.27, 17.09], [-1.95, 0.98, 17.09], [-1.95, 5.7, 17.76], [-3.9, 1.82, 17.98], [-1.97, 1.27, 19.38], [-0.02, 3.99, 19.6], [-1.98, 5.45, 20.34], [-3.9, 2.18, 20.27], [-3.9, 0.41, 21.1], [-2.0, 2.99, 21.15], [-3.93, 2.73, 22.84], [-2.05, 5.16, 22.89], [-3.95, 0.12, 23.73], [-1.84, 3.28, 23.48], [-1.87, 1.43, 24.06], [-4.82, 4.6, 25.02], [-5.51, 3.19, 6.59], [-3.91, 5.77, 6.78], [-5.79, 0.68, 7.45], [-0.01, 4.0, 7.59], [-7.67, 2.13, 8.24], [-5.94, 4.87, 8.43], [-3.98, 4.34, 9.87], [-5.86, 0.45, 10.0], [-0.02, 1.91, 10.73], [-5.89, 5.21, 10.74], [-5.9, 3.36, 11.42], [0.0, 6.09, 11.62], [-5.86, 5.55, 13.02], [-3.9, 1.67, 13.23], [-5.86, 3.11, 13.91], [0.0, 6.4, 13.91], [-7.81, 4.55, 14.58], [-5.86, 0.66, 14.8], [0.0, 0.13, 16.19], [-5.86, 2.83, 16.41], [0.0, 4.27, 17.09], [-5.86, 0.98, 17.09], [-5.86, 5.7, 17.76], [0.0, 1.82, 17.98], [-5.85, 1.27, 19.37], [-3.88, 4.02, 19.56], [-5.84, 5.47, 20.25], [-0.01, 2.12, 20.24], [-0.01, 0.27, 20.93], [-5.8, 3.01, 21.1], [-7.79, 2.42, 22.44], [-5.82, 5.25, 22.68], [-7.8, 0.02, 23.48], [-5.95, 3.39, 23.36], [-5.94, 1.64, 24.24], [-7.71, 4.15, 24.24], [-7.48, 1.93, 47.19], [-0.29, 3.45, 46.43], [-2.58, 0.9, 46.33], [-2.14, 2.8, 46.11], [-1.37, 0.06, 45.2], [-4.11, 0.94, 45.28], [-4.97, 4.18, 44.5], [0.01, 3.2, 44.55], [-7.09, 5.73, 43.76], [-5.99, 1.73, 43.48], [-6.32, 3.79, 43.34], [-0.61, 0.32, 43.17], [-4.54, 0.58, 43.21], [-2.58, 3.76, 43.0], [-3.09, 1.74, 42.8], [-2.06, 5.77, 42.67], [-1.16, 3.31, 41.82], [-4.01, 4.13, 41.81], [-4.98, 0.82, 41.13], [-0.03, 6.53, 41.19], [-6.98, 2.41, 40.27], [-5.9, 4.97, 40.26], [-6.44, 0.4, 39.99], [-0.57, 3.58, 39.8], [-4.49, 3.8, 39.8], [-2.53, 0.4, 39.64], [-3.03, 4.97, 39.41], [-2.03, 2.41, 39.41], [-1.09, 0.03, 38.47], [-3.97, 0.77, 38.47], [-5.0, 4.18, 37.78], [-0.06, 3.19, 37.78], [-6.98, 5.7, 36.91], [-5.9, 1.68, 36.91], [-6.44, 3.69, 36.64], [-0.57, 0.28, 36.45], [-4.49, 0.51, 36.44], [-2.53, 3.69, 36.28], [-3.03, 1.68, 36.05], [-2.03, 5.7, 36.06], [-1.09, 3.32, 35.12], [-3.97, 4.06, 35.12], [-5.0, 0.89, 34.43], [-0.06, 6.48, 34.43], [-6.98, 2.41, 33.56], [-5.9, 4.97, 33.56], [-6.44, 0.4, 33.28], [-0.57, 3.58, 33.09], [-4.49, 3.8, 33.09], [-2.53, 0.4, 32.93], [-3.03, 4.97, 32.7], [-2.03, 2.41, 32.7], [-1.01, 6.6, 31.87], [-3.82, 0.83, 31.58], [-5.03, 4.01, 31.07], [-0.06, 3.1, 31.14], [-6.99, 5.57, 30.27], [-5.94, 1.52, 30.05], [-6.5, 3.58, 29.93], [-0.56, 0.18, 29.81], [-4.44, 0.44, 29.65], [-2.36, 3.61, 29.43], [-3.3, 1.71, 28.87], [-2.06, 5.63, 29.63], [-0.85, 3.21, 28.5], [-3.42, 4.37, 27.91], [-5.22, 0.4, 27.46], [-0.2, 6.27, 27.82], [-5.98, 4.24, 27.25], [-6.56, 5.96, 26.69], [-4.2, 3.42, 26.45], [-2.53, 3.68, 25.41]], "largest_force_eV_per_A": 0.027}, "notes_on_the_results": {"warnings": ["The slab of TeO₂ carries a field, by which its levels are put 0.19 eV lower at the interface than in its middle. The values are less sure for that.", "TeO₂'s bare levels, and so the dipole, are those of its partly filled plane, and may be far from a real surface's. So may the line-up, where the crystals hardly bond.", "The joined cell has rearranged, moving an atom of O in SrUO₄ by 1.2 Å and an atom of O in TeO₂ by 1.5 Å, and another search could end elsewhere."]}, "run_times": ["structure search with the learned potential PET-MAD and D3 (144 atoms): 475 s on 16 vCPUs (Intel Xeon).", "r²SCAN+rVV10 potentials and edges of a bulk crystal in our DFT code (6 atoms): 7 s on 16 vCPUs (Intel Xeon).", "HSE06 band edges of a bulk crystal in our DFT code (6 atoms): 26 s on 16 vCPUs (AMD EPYC).", "r²SCAN+rVV10 potentials and edges of a bulk crystal in our DFT code (12 atoms): 5 s on 16 vCPUs (AMD EPYC).", "HSE06 band edges of a bulk crystal in our DFT code (12 atoms): 10 s on 16 vCPUs (AMD EPYC).", "r²SCAN+rVV10 relaxation of a slab in our DFT code, 6 runs (72 to 144 atoms): 1,085 to 16,419 s each on 16 vCPUs (Intel Xeon).", "r²SCAN+rVV10 single point of a slab in our DFT code, 3 runs (72 to 144 atoms): 220 to 4,604 s each on 16 vCPUs (AMD EPYC, Intel Xeon).", "r²SCAN+rVV10 relaxation of a slab in our DFT code, 2 runs (72 atoms): 100 to 119 s each on 16 vCPUs (Intel Xeon).", "r²SCAN+rVV10 single point of a slab in our DFT code, 2 runs (72 atoms): 60 to 79 s each on 16 vCPUs (Intel Xeon)."]}